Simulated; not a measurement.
{"formula": "Ag6GeO4(SeO4)", "space_group": "I4_1/amd", "property": "Bader charges", "method": {"name": "r²SCAN, with Bader's analysis of the density", "program": "our DFT code", "known_error": "In our tests on over 100 crystals, our DFT code's and VASP's mean charges of an element differed by 0.01 e in the median, and by about 0.3 e at most, in perchlorates, where our DFT code's match a calculation with all the electrons."}, "notes": ["Sites are numbered by element in the order of the structure's list, and are given only where an element's atoms differ by 0.05 e or more.", "A Bader charge is not an oxidation state: in a salt it's usually smaller, and in an alloy it also counts how the atoms share the space.", "Our own script averages the atoms' charges, and gives any maximum of the density on a bond between two like atoms of a non-metal or metalloid to those atoms.", "Electrons between the atoms, as in an electride, count as an atom's unless the density has a maximum there.", "The remaining notes are on the crystal's structure and ground state.", "r²SCAN puts Cu's and Ag's filled d levels too high, so such a compound's gap is typically 0.8 to 1.5 eV too narrow, and can close."], "values": {"mean_charges_e": {"Ag": 0.62, "Ge": 2.4, "Se": 2.91, "O": -1.13}, "charges_of_unlike_sites_e": {"O1": -1.16, "O2": -1.1}, "mean_basin_volumes_Å3": {"Ag": 18.3, "Ge": 7.5, "Se": 8.1, "O": 13.0}}, "structure": {"origin_choice": 2, "cell": {"a": 7.08, "c": 18.338}, "sites": [["Ag", "8e", 0, 0.25, 0.1104], ["Ag", "16f", 0.2047, 0, 0], ["Ge", "4a", 0, 0.75, 0.125], ["Se", "4b", 0, 0.25, 0.375], ["O", "16h", 0, 0.0455, 0.8201], ["O", "16h", 0, 0.0582, 0.4262]], "relaxed_in": "r²SCAN", "starting_structure": "a guess, made by putting other elements into another crystal's structure, and relaxing or resizing it with learned potentials"}, "ground_state": {"method": "r²SCAN", "program": "our DFT code", "energy_above_hull_meV_per_atom": 0, "magnetic_order": "none"}, "run_times": {"this_property": ["Our DFT code, r²SCAN single point with Bader charges (32 atoms, 200 k-points): 20 s on 16 vCPUs (AMD EPYC)."]}}